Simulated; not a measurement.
{"series": "Adsorption of the secondary amines on Ru(0001), with a quarter layer of O in hcp hollows (2×2)", "what_changes": "the alkyl groups", "about": "These values are gathered from the members' own records, and the series may have further members that aren't given here. A pair of members is compared in the methods that have both. The methods disagree on it if two put it in opposite orders, each by more than any stated margin, and it's otherwise too close to tell if one is within that margin. Signs are counted likewise. A percentage is null where the mean size is within the margin. Agreement between methods doesn't show that they're right.", "quantities": [{"quantity": "adsorption energy, in eV", "methods_and_checks": ["Plane-wave PAW DFT, with one adsorbate in a periodic slab's cell. A learned potential proposed the poses, r²SCAN+rVV10 relaxed the best, and the other functionals took its lowest structure, which they relaxed again on metals and left as it was elsewhere, so another form may be lower in them. Each value is for the lowest structure found in which the adsorbate stays whole, counted from the clean slab and the free adsorbate, and is negative for binding. A member that reacted in every start, or in effect in its lowest structure, is missing. Reactions weren't searched for and no barrier was calculated, so a member with no remark on a lower product may be only metastable too. Members can also differ in their cell, as each one's coverage shows, and unlike surfaces in their slab's thickness and in how fully they're ended."], "members": [{"member": "HNMe2", "note": "1.0 per nm²; N bonded to the surface's Ru at 2.29 Å; its class is unchecked against measurements", "r²SCAN+rVV10": -1.67, "rev-vdW-DF2": -1.49, "vdW-DF2": -1.19}, {"member": "HNEtMe", "note": "1.0 per nm²; N bonded to the surface's Ru at 2.28 Å; its class is unchecked against measurements", "r²SCAN+rVV10": -1.66, "rev-vdW-DF2": -1.48, "vdW-DF2": -1.16}, {"member": "HNEt2", "note": "1.0 per nm²; N bonded to the surface's Ru at 2.31 Å, hydrogen-bonded; its class is unchecked against measurements", "r²SCAN+rVV10": -1.65, "rev-vdW-DF2": -1.45, "vdW-DF2": -1.14}], "agreement": {"margin": 0.05, "all methods": {"on_each_member's_sign": {"agree": 3, "disagree": 0}, "on_each_pair's_order": {"agree": 0, "disagree": 0, "too_close_to_tell": 3}}, "rev-vdW-DF2 against r²SCAN+rVV10": {"on_each_member's_sign": {"agree": 3, "disagree": 0}, "on_each_pair's_order": {"agree": 0, "disagree": 0, "too_close_to_tell": 3}, "mean_difference": 0.187, "mean_absolute_difference_as_percent_of_the_mean_size": 11.2, "mean_absolute_difference_in_changes_between_members_as_percent_of_their_mean_size": null}, "vdW-DF2 against r²SCAN+rVV10": {"on_each_member's_sign": {"agree": 3, "disagree": 0}, "on_each_pair's_order": {"agree": 0, "disagree": 0, "too_close_to_tell": 3}, "mean_difference": 0.497, "mean_absolute_difference_as_percent_of_the_mean_size": 29.9, "mean_absolute_difference_in_changes_between_members_as_percent_of_their_mean_size": null}}}]}